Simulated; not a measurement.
{"series": "Reactions with SiCl2 in the gas: insertion, at a precursor's F", "what_changes": "the precursor, which may be a fragment of one or the product of its earlier exchanges, and may never have been made", "about": "These values are gathered from the members' own records, and the series may have further members that aren't given here. A pair of members is compared in the methods that have both. The methods disagree on it if two put it in opposite orders, each by more than any stated margin, and it's otherwise too close to tell if one is within that margin. Signs are counted likewise. A percentage is null where the mean size is within the margin. Agreement between methods doesn't show that they're right.", "quantities": [{"quantity": "the reaction's enthalpy at 298 K, in kJ/mol", "methods_and_checks": ["Single points in def2-TZVPD in PySCF, on ωB97X-D3(BJ) structures (or in a few cases ωB97X-V's) that the learned potential OrbMol-v2 proposed, with harmonic thermal terms. Each is one reaction of free molecules in the gas, which was listed by rule, and the pair may react faster in another way. Against measurements on small molecules, ωB97M-V missed three of our five marks. Its reaction enthalpies are off by 7 kJ/mol on average (8%) in 27 cases with no transition metal, which passed, and by 20 (24%) in 14 with one, which missed. Its 16 rates of abstraction are off threefold on average, which passed. Its 12 other rates are off twentyfold, and their changes between like cases by 106%, which missed. The worst are its only two of transition metals: Ti(NMe2)4 with NH3 is ten million times too slow, for no known reason, and Fe(CO)4 with H2, which changes spin, 20,000 times too fast. Its 20 activation energies are off by 7 kJ/mol (42%), which missed. In that order CCSD(T), which lacks that Ti case, is off by 6%, 16%, elevenfold, eightfold and 21%. Four more cases have no calculated rate. Nearly all the rates are of silanes and germanes, and none is of Mo, W, Ru, Rh or Ir, nor of an exchange between centres, a silylation, an addition to an oxo or a transfer of O."], "members": [{"member": "AlF3 + SiCl2 → Al(SiCl2F)F2", "ωB97M-V": -97.0, "PW6B95-D3(BJ)": -106.5, "PBE0-D3(BJ)": -121.7, "r²SCAN-D4": -121.0}, {"member": "GaF3 + SiCl2 → Ga(SiCl2F)F2", "note": "Its own record has doubts.", "ωB97M-V": -224.1, "PW6B95-D3(BJ)": -229.6, "PBE0-D3(BJ)": -240.6, "r²SCAN-D4": -246.9}, {"member": "HfF4 + SiCl2 → Hf(SiCl2F)F3", "note": "Its own record has doubts.", "ωB97M-V": -51.2, "PW6B95-D3(BJ)": -59.8, "PBE0-D3(BJ)": -66.7, "r²SCAN-D4": -70.4}, {"member": "InF3 + SiCl2 → In(SiCl2F)F2", "note": "Its own record has doubts.", "ωB97M-V": -271.7, "PW6B95-D3(BJ)": -279.0, "PBE0-D3(BJ)": -289.4, "r²SCAN-D4": -294.5}, {"member": "IrF6 + SiCl2 → Ir(SiCl2F)F5 (IrF6 as a quartet) (Ir(SiCl2F)F5 as a quartet)", "note": "Its own record has doubts.", "ωB97M-V": -328.6, "PW6B95-D3(BJ)": -320.0, "PBE0-D3(BJ)": -317.9, "r²SCAN-D4": -310.0}, {"member": "MoF5 + SiCl2 → Mo(SiCl2F)F4", "note": "Its own record has doubts.", "ωB97M-V": -194.2, "PW6B95-D3(BJ)": -199.2, "PBE0-D3(BJ)": -206.6, "r²SCAN-D4": -205.9}, {"member": "MoF6 + SiCl2 → Mo(SiCl2F)F5", "note": "Its own record has doubts.", "ωB97M-V": -187.5, "PW6B95-D3(BJ)": -189.7, "PBE0-D3(BJ)": -190.0, "r²SCAN-D4": -175.0}, {"member": "MoO2F2 + SiCl2 → MoO2(SiCl2F)F", "note": "Its own record has doubts.", "ωB97M-V": -152.3, "PW6B95-D3(BJ)": -157.8, "PBE0-D3(BJ)": -167.1, "r²SCAN-D4": -161.1}, {"member": "MoOF4 + SiCl2 → MoO(SiCl2F)F3", "note": "Its own record has doubts.", "ωB97M-V": -176.4, "PW6B95-D3(BJ)": -179.8, "PBE0-D3(BJ)": -186.3, "r²SCAN-D4": -177.7}, {"member": "NbF5 + SiCl2 → Nb(SiCl2F)F4", "note": "Its own record has doubts.", "ωB97M-V": -109.6, "PW6B95-D3(BJ)": -118.0, "PBE0-D3(BJ)": -126.7, "r²SCAN-D4": -124.4}, {"member": "RuF5 + SiCl2 → Ru(SiCl2F)F4 (RuF5 as a quartet) (Ru(SiCl2F)F4 as a quartet)", "note": "Its own record has doubts.", "ωB97M-V": -430.2, "PW6B95-D3(BJ)": -422.5, "PBE0-D3(BJ)": -423.2, "r²SCAN-D4": -410.5}, {"member": "RuOF4 + SiCl2 → RuO(SiCl2F)F3", "note": "Its own record has doubts.", "ωB97M-V": -366.6, "PW6B95-D3(BJ)": -363.3, "PBE0-D3(BJ)": -366.0, "r²SCAN-D4": -356.0}, {"member": "SiF4 + SiCl2 → SiCl2FSiF3", "note": "Its own record has doubts.", "ωB97M-V": -101.8, "PW6B95-D3(BJ)": -109.9, "PBE0-D3(BJ)": -125.7, "r²SCAN-D4": -127.1}, {"member": "TaF5 + SiCl2 → Ta(SiCl2F)F4", "note": "Its own record has doubts.", "ωB97M-V": -91.4, "PW6B95-D3(BJ)": -100.2, "PBE0-D3(BJ)": -110.6, "r²SCAN-D4": -110.1}, {"member": "TiF4 + SiCl2 → Ti(SiCl2F)F3", "note": "Its own record has doubts.", "ωB97M-V": -75.9, "PW6B95-D3(BJ)": -82.0, "PBE0-D3(BJ)": -90.1, "r²SCAN-D4": -87.4}, {"member": "WF6 + SiCl2 → W(SiCl2F)F5", "note": "Its own record has doubts.", "ωB97M-V": -106.8, "PW6B95-D3(BJ)": -114.4, "PBE0-D3(BJ)": -121.1, "r²SCAN-D4": -117.2}, {"member": "WOF4 + SiCl2 → WO(SiCl2F)F3", "note": "Its own record has doubts.", "ωB97M-V": -139.6, "PW6B95-D3(BJ)": -144.7, "PBE0-D3(BJ)": -154.2, "r²SCAN-D4": -150.8}, {"member": "ZrF4 + SiCl2 → Zr(SiCl2F)F3", "note": "Its own record has doubts.", "ωB97M-V": -50.5, "PW6B95-D3(BJ)": -59.9, "PBE0-D3(BJ)": -66.8, "r²SCAN-D4": -70.6}], "agreement": {"margin": 4.0, "all methods": {"on_each_member's_sign": {"agree": 18, "disagree": 0}, "on_each_pair's_order": {"agree": 145, "disagree": 1, "too_close_to_tell": 7}}, "PW6B95-D3(BJ) against ωB97M-V": {"on_each_member's_sign": {"agree": 18, "disagree": 0}, "on_each_pair's_order": {"agree": 150, "disagree": 0, "too_close_to_tell": 3}, "mean_difference": -4.49, "mean_absolute_difference_as_percent_of_the_mean_size": 3.8, "mean_absolute_difference_in_changes_between_members_as_percent_of_their_mean_size": 4.7}, "PBE0-D3(BJ) against ωB97M-V": {"on_each_member's_sign": {"agree": 18, "disagree": 0}, "on_each_pair's_order": {"agree": 146, "disagree": 1, "too_close_to_tell": 6}, "mean_difference": -12.0, "mean_absolute_difference_as_percent_of_the_mean_size": 8.0, "mean_absolute_difference_in_changes_between_members_as_percent_of_their_mean_size": 8.5}, "r²SCAN-D4 against ωB97M-V": {"on_each_member's_sign": {"agree": 18, "disagree": 0}, "on_each_pair's_order": {"agree": 146, "disagree": 1, "too_close_to_tell": 6}, "mean_difference": -8.96, "mean_absolute_difference_as_percent_of_the_mean_size": 9.0, "mean_absolute_difference_in_changes_between_members_as_percent_of_their_mean_size": 13.4}}}, {"quantity": "the enthalpy of the fastest path's highest saddle over the free reactants at 298 K, in kJ/mol", "methods_and_checks": ["Single points in def2-TZVPD in PySCF, on ωB97X-D3(BJ) structures (or in a few cases ωB97X-V's) that the learned potential OrbMol-v2 proposed, with harmonic thermal terms. Each is one reaction of free molecules in the gas, which was listed by rule, and the pair may react faster in another way. Against measurements on small molecules, ωB97M-V missed three of our five marks. Its reaction enthalpies are off by 7 kJ/mol on average (8%) in 27 cases with no transition metal, which passed, and by 20 (24%) in 14 with one, which missed. Its 16 rates of abstraction are off threefold on average, which passed. Its 12 other rates are off twentyfold, and their changes between like cases by 106%, which missed. The worst are its only two of transition metals: Ti(NMe2)4 with NH3 is ten million times too slow, for no known reason, and Fe(CO)4 with H2, which changes spin, 20,000 times too fast. Its 20 activation energies are off by 7 kJ/mol (42%), which missed. In that order CCSD(T), which lacks that Ti case, is off by 6%, 16%, elevenfold, eightfold and 21%. Four more cases have no calculated rate. Nearly all the rates are of silanes and germanes, and none is of Mo, W, Ru, Rh or Ir, nor of an exchange between centres, a silylation, an addition to an oxo or a transfer of O."], "members": [{"member": "MoF6 + SiCl2 → Mo(SiCl2F)F5", "note": "Its own record has doubts.", "ωB97M-V": 37.7, "PW6B95-D3(BJ)": 29.8, "PBE0-D3(BJ)": 30.3, "r²SCAN-D4": 28.3}, {"member": "SiF4 + SiCl2 → SiCl2FSiF3", "note": "Its own record has doubts.", "ωB97M-V": 74.2, "PW6B95-D3(BJ)": 67.0, "PBE0-D3(BJ)": 60.4, "r²SCAN-D4": 53.8}, {"member": "TiF4 + SiCl2 → Ti(SiCl2F)F3", "note": "Its own record has doubts.", "ωB97M-V": 5.0, "PW6B95-D3(BJ)": -1.4, "PBE0-D3(BJ)": -5.1, "r²SCAN-D4": -12.1}, {"member": "WF6 + SiCl2 → W(SiCl2F)F5", "note": "Its own record has doubts.", "ωB97M-V": 47.5, "PW6B95-D3(BJ)": 40.0, "PBE0-D3(BJ)": 39.5, "r²SCAN-D4": 36.0}, {"member": "WOF4 + SiCl2 → WO(SiCl2F)F3", "note": "Its own record has doubts.", "ωB97M-V": -11.6, "PW6B95-D3(BJ)": -18.1, "PBE0-D3(BJ)": -20.7, "r²SCAN-D4": -26.3}], "agreement": {"margin": 4.0, "all methods": {"on_each_member's_sign": {"agree": 4, "disagree": 1}, "on_each_pair's_order": {"agree": 10, "disagree": 0}}, "PW6B95-D3(BJ) against ωB97M-V": {"on_each_member's_sign": {"agree": 4, "disagree": 0, "too_close_to_tell": 1}, "on_each_pair's_order": {"agree": 10, "disagree": 0}, "mean_difference": -7.1, "mean_absolute_difference_as_percent_of_the_mean_size": 20.2, "mean_absolute_difference_in_changes_between_members_as_percent_of_their_mean_size": 1.9}, "PBE0-D3(BJ) against ωB97M-V": {"on_each_member's_sign": {"agree": 4, "disagree": 1}, "on_each_pair's_order": {"agree": 10, "disagree": 0}, "mean_difference": -9.68, "mean_absolute_difference_as_percent_of_the_mean_size": 27.5, "mean_absolute_difference_in_changes_between_members_as_percent_of_their_mean_size": 7.0}, "r²SCAN-D4 against ωB97M-V": {"on_each_member's_sign": {"agree": 4, "disagree": 1}, "on_each_pair's_order": {"agree": 10, "disagree": 0}, "mean_difference": -14.6, "mean_absolute_difference_as_percent_of_the_mean_size": 41.5, "mean_absolute_difference_in_changes_between_members_as_percent_of_their_mean_size": 12.9}}}]}